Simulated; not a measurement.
{"subject": "Segregation of N to the (11-21)[1-100] symmetric tilt boundary of Ru (hcp)", "series": ["Guests at the (11-21)[1-100] symmetric tilt boundary of Ru (hcp), in which the guest changes", "N at the grain boundaries of Ru (hcp), in which the boundary changes", "N at the (11-21)[1-100] symmetric tilt boundary of hcp metals, in which the host changes"], "method": "Plane-wave PAW r²SCAN, at a cutoff of 510 eV, with no spin–orbit coupling, zero-point energy or entropy. The periodic cell has 160 sites and one guest for every 0.84 nm² of the boundary, 9.4 Å from its images. Its size is fixed, and its second boundary, whose atoms are held, is 12.9 Å away. The learned potential PET-MAD proposed forms at the boundary from 58 starts. r²SCAN relaxed 7 of those forms, mostly the likeliest to be lowest. The perfect crystal, in a cell of 96 sites, was searched likewise. The starts had the guest both on sites and in holes, and an atom that it replaces goes to the perfect crystal. A guest beside a vacancy wasn't tried, and a large one may lie lower there. Relaxations ran to 0.015 eV/Å, looser than the program's default, on 5 k-points with a Gaussian smearing of 0.25 eV. Each energy is a single point on 29 k-points, at a smearing of 0.15 eV, with a search for lower electronic states, extrapolated to no smearing. In those the program solves a few k-points and interpolates to the rest, which isn't its default, and the search's trials take a coarser mesh. The other cells' meshes are about as dense. The other methods are such single points on r²SCAN's lowest structures, scaled to their own volume of Ru: PBEsol (480 eV, lengths × 0.9954) and RPBE (480 eV, lengths × 1.0116). Neighbours are an element's atoms up to 1.25 times as far as its nearest. A segregation energy is a form's energy less that of the guest's lowest form in the perfect crystal, so a negative one means that the boundary binds it. Whether the guest would dissolve or precipitate isn't tested.", "known_errors": "In our tests on 14 cases in metals, twice the area moved the lowest segregation energy by 0.04 eV on average (6% of the mean size, and at most 0.20 eV), and the change in the work of separation by 0.05 eV on average (5% of the mean size, and at most 0.39 eV). Harder searches on other potentials found a form over 0.05 eV lower, in the bulk or at the boundary, in none of 40 random cases, and on the faces in 1 of 40.", "lab_check": "This sort missed its lab check, of segregation energies in metals. Differences between guests' enthalpies in one metal were off by 0.43 eV, or 139% of their measured size. The median of three of our higher-energy boundaries stood for a polycrystal. Ours is the lowest site's energy at 0 K, while a measurement is made hot, and averages over many sites.", "clean_boundary": {"method": "r²SCAN", "crystal": "hcp", "disorientation_deg": 35.21, "energy_J_m2": 0.995, "excess_volume_A": 0.05, "work_of_separation_J_m2": 6.13, "roomiest_hole_radius_A": 1.89, "roomiest_hole_radius_in_the_bulk_A": 1.89, "repeat_in_coincidence_cells": 1, "found_by": "A search of 2,897 trials on interatomic potentials, ranked by the learned PET-MAD, varied the grains' slide, the boundary's number of atoms and its repeat, at the crystal's composition. r²SCAN relaxed the lowest candidates, and this is the lowest of those that ended soundly, or the simplest that ties with it."}, "in_the_perfect_crystal": [{"form": "interstitial", "r²SCAN": {"nearest_site_of_the_clean_cell_A": 1.89, "guest_to_neighbours_A": {"Ru": [2.0, 2.01, 2.01, 2.01, 2.01, 2.01]}, "guest_Voronoi_volume_A3": 8.1, "largest_move_of_the_host_A": 0.12, "guest_Bader_charge_e": -1.13}}, {"form": "interstitial", "r²SCAN": {"nearest_site_of_the_clean_cell_A": 1.5, "guest_to_neighbours_A": {"Ru": [1.84, 1.87, 1.87, 1.87]}, "guest_Voronoi_volume_A3": 9.5, "largest_move_of_the_host_A": 0.33, "guest_Bader_charge_e": -0.99, "above_the_lowest_eV": 0.19}}], "at_the_boundary": [{"form": "interstitial, 0.3 Å from the plane", "such_places_per_nm2": 9.55, "r²SCAN": {"nearest_site_of_the_clean_cell_A": 1.68, "guest_to_neighbours_A": {"Ru": [1.92, 1.92, 1.92, 2.02, 2.08]}, "guest_Voronoi_volume_A3": 8.6, "largest_move_of_the_host_A": 0.24, "guest_Bader_charge_e": -1.07, "segregation_energy_eV": -0.55}}, {"form": "interstitial, 0.3 Å from the plane", "such_places_per_nm2": 9.55, "r²SCAN": {"nearest_site_of_the_clean_cell_A": 1.63, "guest_to_neighbours_A": {"Ru": [1.89, 1.89, 1.9, 2.1, 2.1]}, "guest_Voronoi_volume_A3": 8.8, "largest_move_of_the_host_A": 0.26, "guest_Bader_charge_e": -1.05, "segregation_energy_eV": -0.47}}, {"form": "interstitial, 0.9 Å from the plane", "such_places_per_nm2": 9.55, "r²SCAN": {"nearest_site_of_the_clean_cell_A": 1.78, "guest_to_neighbours_A": {"Ru": [1.96, 1.96, 1.98, 2.01, 2.04, 2.19]}, "guest_Voronoi_volume_A3": 8.4, "largest_move_of_the_host_A": 0.29, "guest_Bader_charge_e": -1.11, "segregation_energy_eV": -0.38}}, {"form": "interstitial, 1.6 Å from the plane", "such_places_per_nm2": 9.55, "r²SCAN": {"nearest_site_of_the_clean_cell_A": 1.76, "guest_to_neighbours_A": {"Ru": [1.95, 2.0, 2.02, 2.02, 2.02, 2.06]}, "guest_Voronoi_volume_A3": 8.2, "largest_move_of_the_host_A": 0.32, "guest_Bader_charge_e": -1.13, "segregation_energy_eV": -0.29}}, {"form": "interstitial, 2.3 Å from the plane", "such_places_per_nm2": 9.55, "r²SCAN": {"nearest_site_of_the_clean_cell_A": 1.79, "guest_to_neighbours_A": {"Ru": [1.95, 1.99, 1.99, 2.02, 2.03, 2.07]}, "guest_Voronoi_volume_A3": 8.2, "largest_move_of_the_host_A": 0.22, "guest_Bader_charge_e": -1.12, "segregation_energy_eV": -0.17}}, {"form": "interstitial, 2.9 Å from the plane", "such_places_per_nm2": 9.55, "r²SCAN": {"nearest_site_of_the_clean_cell_A": 1.78, "guest_to_neighbours_A": {"Ru": [1.96, 1.99, 2.0, 2.01, 2.03, 2.07]}, "guest_Voronoi_volume_A3": 8.2, "largest_move_of_the_host_A": 0.18, "guest_Bader_charge_e": -1.12, "segregation_energy_eV": -0.14}}], "lowest_form": {"segregation_energy_eV": {"r²SCAN": -0.55, "PBEsol": -0.53, "RPBE": -0.52}, "agreement": "The methods agree on the sign. In r²SCAN, PBEsol and RPBE the boundary binds the guest. They span 0.03 eV, or 5% of the largest."}, "cohesion": {"method": "The cell is parted at the weakest cut that was found for the clean boundary (others may be as weak) by 13 Å of vacuum, with a dipole correction, and relaxed. The change in the work of separation is the guest's energy on the faces less that in its lowest form at the boundary (Rice and Wang's measure), so a positive one strengthens it and a negative one embrittles it. This is ideal brittle parting, with no plasticity, and it matters only as far as the guest gathers there. r²SCAN relaxed 3 of the potential's forms on the faces.", "lab_check": "This sort passed its lab check, of the sign of a guest's effect on cohesion in metals. Most of those measurements are loose, and the size of the change is unchecked.", "doubts": ["Some of these results are doubtful; see the notes after them."], "with_the_guest_in_its_lowest_form_on_or_just_under_either_face": {"form": "added, 0.6 Å beyond the outermost plane of a face", "r²SCAN": {"guest_to_neighbours_A": {"Ru": [1.93, 1.93, 1.98]}, "largest_move_of_the_host_A": 0.13, "guest_Bader_charge_e": -0.92, "change_in_work_function_eV": 0.2, "segregation_energy_eV": -2.71}, "change_in_work_of_separation_eV_per_guest": {"r²SCAN": -2.17, "PBEsol": -2.17, "RPBE": -2.18}, "at_this_coverage": {"r²SCAN": {"J_m2": -0.42, "percent_of_the_clean_work": -6.8}}, "agreement": "The methods agree on the sign. In r²SCAN, PBEsol and RPBE it lowers the work of separation of the boundary. They span 0.01 eV, or 0% of the largest."}, "with_the_guest_left_where_that_cut_finds_it": "the same form", "notes_on_the_results": {"doubts": ["In r²SCAN, on the faces, the cell without the guest is magnetic, which may be an artefact."]}}, "structure": {"about": "The lowest form at the boundary, relaxed in r²SCAN, in Å, from the guest outwards. The boundary is normal to z.", "cell": [[9.367, 0.0, 0.0], [-4.684, 8.943, 0.0], [0.0, 0.0, 25.881]], "atoms": "N 0.00 0.00 0.00; Ru 1.75 -0.69 -0.38; Ru 0.23 1.57 -1.08; Ru -1.11 -1.02 1.19; Ru -0.66 -1.04 -1.60; Ru 0.50 1.08 1.71; Ru -1.91 1.54 0.44; Ru 0.51 -2.97 0.43; Ru 1.37 -1.37 2.36; Ru -3.18 -0.65 -0.29; Ru 2.88 1.51 0.46; Ru -2.15 1.05 -2.26; Ru -1.82 0.69 3.01; Ru 2.57 1.06 -2.28; Ru 0.17 0.66 -3.55; Ru 1.72 -1.38 -2.93; Ru -2.14 -3.01 -1.00; Ru 1.36 3.52 1.06; Ru -0.81 3.83 -0.29; Ru 3.72 -0.94 1.09; Ru -0.97 3.13 2.34; Ru 0.21 -3.42 -2.24; Ru 2.60 -3.01 -1.03; Ru -1.02 -1.79 3.64; Ru 2.87 0.68 2.98; Ru -1.83 -3.43 1.69; Ru 1.73 3.51 -1.64; Ru 0.55 0.26 4.26; Ru -3.35 -1.36 2.36; Ru -0.66 3.11 -2.93; Ru -2.97 -1.37 -2.90; Ru 4.08 -0.98 -1.66; Ru -0.60 -1.79 -4.18; Ru -4.17 1.07 1.68; Ru 1.34 2.71 3.63; Ru 2.85 -3.40 1.67; Ru -4.47 1.47 -1.01; Ru 0.54 -3.79 2.98; Ru -2.99 3.48 -1.62; Ru -3.31 3.54 1.07; Ru 1.73 2.68 -4.19; Ru -2.17 0.23 -4.84; Ru 3.66 -1.78 3.62; Ru 2.51 0.24 -4.84; Ru -1.01 2.29 4.93; Ru 1.32 -2.18 4.92; Ru -3.36 2.70 3.62; Ru -2.16 -3.82 -3.55; Ru -4.50 0.66 -3.54; Ru -2.95 2.68 -4.18; Ru 2.51 -3.82 -3.55; Ru -1.79 -0.16 5.57; Ru -4.14 0.26 4.28; Ru -0.61 2.27 -5.48; Ru 5.16 -2.98 0.43; Ru 4.07 -1.80 -4.18; Ru 0.17 -0.17 -6.13; Ru 1.73 -2.20 -5.49; Ru -1.79 -4.22 4.28; Ru 2.89 -0.15 5.57; Ru -3.36 -2.19 4.93; Ru 4.90 -3.43 -2.24; Ru 0.17 -4.23 -4.84; Ru -2.95 -2.20 -5.48; Ru 1.34 1.87 6.20; Ru 2.89 -4.22 4.27; Ru -5.47 3.82 -0.29; Ru -1.01 -2.60 6.22; Ru -5.33 3.11 -2.90; Ru -5.66 3.12 2.35; Ru 0.55 -0.56 6.84; Ru 0.55 4.32 5.57; Ru 5.23 -3.80 2.98; Ru 1.72 1.86 -6.77; Ru -0.62 -2.61 -6.76; Ru -3.35 1.88 6.20; Ru -4.51 -0.17 -6.13; Ru -2.96 1.86 -6.76; Ru 3.68 -2.60 6.20; Ru -1.01 1.47 7.48; Ru -2.17 -0.57 -7.40; Ru -2.17 4.30 -6.13; Ru 2.51 -0.58 -7.40; Ru -5.69 2.28 4.92; Ru -5.30 2.27 -5.48; Ru -4.14 -0.56 6.84; Ru 4.85 -4.23 -4.84; Ru -1.79 3.91 6.83; Ru -4.13 4.32 5.57; Ru 1.34 -3.00 7.48; Ru -0.62 1.46 -8.04; Ru 4.06 -2.61 -6.77; Ru 0.17 3.90 -7.40; Ru -1.79 -0.97 8.13; Ru 3.68 1.47 7.48; Ru 2.90 -0.98 8.13; Ru 0.16 -0.98 -8.69; Ru 1.72 -3.02 -8.04; Ru 0.56 3.50 8.13; Ru 1.34 1.05 8.78; Ru -2.96 -3.01 -8.04; Ru -3.35 1.05 8.78; Ru -1.01 -3.42 8.78; Ru -4.52 3.90 -7.40; Ru 0.55 -1.40 9.42; Ru 1.72 1.05 -9.34; Ru -2.18 3.49 -8.69; Ru 2.50 3.49 -8.69; Ru -5.30 1.46 -8.04; Ru -4.13 3.50 8.13; Ru -2.96 1.05 -9.34; Ru -0.62 -3.42 -9.34; Ru 4.84 -0.98 -8.69; Ru 6.02 -3.00 7.48; Ru -1.79 3.07 9.42; Ru 3.68 -3.42 8.78; Ru -0.97 0.63 10.06; Ru -6.86 4.30 -6.13; Ru -6.48 3.91 6.84; Ru -2.18 -1.40 -9.98; Ru 2.90 3.07 9.42; Ru 2.51 -1.40 -9.98; Ru 0.16 3.07 -9.98; Ru -0.66 0.62 -10.62; Ru 3.71 0.63 10.06; Ru 4.06 -3.42 -9.34; Ru 1.37 -3.85 10.06; Ru 5.24 -1.40 9.42; Ru -1.82 -1.80 10.72; Ru 0.52 2.68 10.72; Ru 2.86 -1.80 10.72; Ru 4.03 0.62 -10.62; Ru -4.52 3.07 -9.98; Ru 1.37 0.22 11.32; Ru 1.69 -3.85 -10.62; Ru 0.20 -1.80 -11.28; Ru -2.15 2.68 -11.28; Ru -3.31 0.22 11.32; Ru -4.16 2.68 10.72; Ru 2.54 2.68 -11.28; Ru 1.69 0.22 -11.88; Ru -0.97 -4.25 11.32; Ru 0.50 -2.23 11.94; Ru -3.00 0.22 -11.88; Ru -1.85 2.25 11.94; Ru 6.05 -3.85 10.06; Ru 4.88 -1.80 -11.28; Ru 2.84 2.25 11.94; Ru -0.65 -4.25 -11.88; Ru 3.71 -4.25 11.32; Ru -0.81 -0.08 12.66; Ru 0.22 2.25 -12.50; Ru -2.12 -2.23 -12.50; Ru 2.56 -2.23 -12.50; Ru 6.37 -3.85 -10.62; Ru 5.18 -2.23 11.94; Ru 3.87 -0.08 12.66; Ru 4.03 -4.25 -11.88; Ru -4.46 2.25 -12.50; Ru 1.53 4.39 12.66; Ru -3.15 4.39 12.66"}, "run_times": ["relaxations with the learned potential PET-MAD, which propose the guest's sites, 3 runs (96 to 160 atoms): 95 to 248 s each on 16 vCPUs (AMD EPYC, Intel Xeon).", "r²SCAN relaxation, 4 runs (96 to 97 atoms): 80 to 244 s each on 8 vCPUs (AMD EPYC).", "r²SCAN single point, with a search for lower electronic states, in the DFT code, 3 runs (96 to 97 atoms): 664 to 996 s each on 8 vCPUs (AMD EPYC).", "PBEsol stresses of the perfect crystal, for its lattice, in the DFT code (2 atoms): 13 s on 16 vCPUs (AMD EPYC).", "PBEsol single point, with a search for lower electronic states, in the DFT code, 2 runs (96 to 97 atoms): 510 to 578 s each on 8 vCPUs (AMD EPYC).", "RPBE stresses of the perfect crystal, for its lattice, in the DFT code (2 atoms): 13 s on 16 vCPUs (AMD EPYC).", "RPBE single point, with a search for lower electronic states, in the DFT code, 2 runs (96 to 97 atoms): 440 to 588 s each on 8 vCPUs (AMD EPYC).", "r²SCAN relaxation, 11 runs (160 to 161 atoms): 14 to 104 s each on one H100.", "r²SCAN relaxation, 6 runs (160 to 161 atoms): 23 to 99 s each on one H200.", "r²SCAN single point, with a search for lower electronic states, in the DFT code, 7 runs (160 to 161 atoms): 62 to 566 s each on one H100.", "r²SCAN single point, with a search for lower electronic states, in the DFT code, 6 runs (160 to 161 atoms): 62 to 319 s each on one H200.", "PBEsol single point, with a search for lower electronic states, in the DFT code, 3 runs (160 to 161 atoms): 30 to 56 s each on one H100.", "RPBE single point, with a search for lower electronic states, in the DFT code, 2 runs (160 to 161 atoms): 36 to 65 s each on one H100.", "RPBE single point, with a search for lower electronic states, in the DFT code, 2 runs (160 to 161 atoms): 33 to 59 s each on one H200.", "PBEsol single point, with a search for lower electronic states, in the DFT code (160 atoms): 49 s on one H200."]}